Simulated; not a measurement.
{"formula": "NiAl12", "space_group": "Im-3", "property": "orbital make-up of the electronic states", "method": {"name": "r²SCAN, with Löwdin's projections of the states", "program": "our DFT code", "known_error": "In our tests on 61 crystals, our DFT code and VASP agreed within 0.05 eV on a centre and 1 point on a share nine times in ten, but another choice of orbitals often changes a share by 10 to 60% of itself, and typically moves a centre by 0.1 eV, or by 0.3 for an early metal's d and 0.7 for a metal's p."}, "notes": ["Our DFT code projects the states on free atoms' orbitals, made orthogonal by Löwdin's method, and our own script averages over energy, so counts and shares are approximate.", "A shell's centre is the mean energy of the middle 80% of its filled states, over all its element's atoms, and its marks are the means around their 10% and 90% points. Its count includes its share of the bonds, so a formally empty shell has one too.", "Energies are from the Fermi level, and states are counted down to −12 eV, or −17 for Al 3p. A shell may have gaps between its marks, so its centre is a mean and needn't be a level. Weight in a distant band can pull a mark far out, and the centre too.", "Densities of states are of both spins, and are converged to about 5%, except beside narrow peaks and in dips. Those at the Fermi level are averaged over about 0.1 eV, so beside a steep edge they take in its tail.", "The rest of the states lies in shells that aren't named, such as most elements' outer s, or in no orbital, as between the atoms. Most metals' empty p shells aren't projected on, so their neighbours' counts and shares take in part of that weight."], "structure": {"cell": {"a": 7.445}, "sites": [["Ni", "2a", 0, 0, 0], ["Al", "24g", 0, 0.1874, 0.3066]], "relaxed_in": "r²SCAN", "starting_structure": "a guess, made by putting other elements into another crystal's structure, and relaxing or resizing it with learned potentials"}, "values": {"filled_shells": {"Ni 3d": {"electrons_per_atom": 8.9, "centre_eV": -2.78, "lower_mark_eV": -4.1, "upper_mark_eV": -1.4}, "Al 3p": {"electrons_per_atom": 2.1, "centre_eV": -4.44, "lower_mark_eV": -8.9, "upper_mark_eV": -1.0}}, "states_at_the_fermi_level_per_eV_per_atom": 0.43, "mean_states_per_eV_per_atom_in_ranges_from_the_fermi_level": {"−1.5 to 0 eV": 0.33, "−0.3 to 0 eV": 0.41, "0 to 0.3 eV": 0.38, "0 to 1.5 eV": 0.41}, "shares_at_the_fermi_level_percent": {"Al 3p": 55, "Ni 3d": 12, "the rest": 33}, "states_at_the_fermi_level_per_eV_per_atom_of_its_element": {"Ni 3d": 0.66, "Al 3p": 0.26}}, "ground_state": {"method": "r²SCAN", "program": "our DFT code", "energy_above_hull_meV_per_atom": 85, "magnetic_order": "none"}, "notes_on_the_results": {"notes": ["Within 1.5 eV of the Fermi level the density of states, per eV and atom and averaged over about 0.1 eV, is highest (0.47) at +0.60 eV. Within 1.5 eV of the Fermi level it is lowest (0.26) at −1.15 eV."]}, "run_times": {"this_property": ["Our DFT code, r²SCAN single point with density of states (13 atoms, 7×7×7 k-mesh, 13×13×13 k-mesh for the density of states): 9 s on 16 vCPUs (AMD EPYC)."]}}